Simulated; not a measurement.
{"material": "amorphous Si₅₇Sc₂₉Y₁₄ oxide", "family": "silicate, aluminate and oxynitride glasses", "design": {"Al": 0, "Mg": 0, "Sr": 0, "La": 0, "Y": 14, "Sc": 29, "Ta": 0, "Ti": 0, "nitrogen": 0}, "nominal_atomic_percent": {"Si": 20.47, "Sc": 10.41, "Y": 5.03, "O": 64.09}, "method": "One small cell of this glass, which a learned potential quenched from the melt. r²SCAN in the DFT code relaxed the atoms without spin, in a cell whose volume the potential had set, and HSE06 was run on the result. A gap lies between a cell's highest filled and lowest empty levels at Γ, so tail and defect states count. The formation energy is from the elements' crystals and O₂ and N₂ molecules, with no correction. The quench is many orders of magnitude faster than any real melt's, and the glass has no hydrogen or pores, so a deposited film may be denser or lighter. This composition may crystallise or unmix when it is really melted.", "check_against_measurements": "None of these values has been checked against measurements.", "atoms_in_the_cell": {"O": 50, "Sc": 8, "Si": 16, "Y": 4}, "shows_crystalline_order": false, "formation_energy_ev_per_atom": -3.234, "r2scan_gap_ev": 4.215, "hse06_gap_ev": 5.611, "relaxation": {"converged": true, "steps": 12, "energy_change_ev": -0.154, "largest_force_left_ev_per_angstrom": 0.051}, "structure_from_the_learned_potential": {"cubic_cell_side_angstrom": 10.177, "positions_angstrom": {"O": [[7.633, 4.422, 9.255], [1.911, 9.111, 3.071], [8.25, 2.916, 5.521], [2.524, 4.692, 1.71], [3.878, 4.228, 8.408], [6.223, 2.537, 9.91], [6.226, 1.61, 2.794], [4.671, 9.179, 7.068], [0.574, 2.262, 4.941], [5.818, 5.759, 7.662], [3.517, 6.412, 6.784], [1.705, 8.753, 7.704], [1.515, 3.065, 9.456], [7.48, 5.399, 5.668], [7.21, 9.284, 7.545], [5.799, 1.369, 7.243], [3.619, 2.764, 3.42], [6.474, 7.565, 2.622], [0.876, 8.122, 0.026], [8.979, 6.283, 8.124], [6.162, 7.422, 5.353], [7.363, 6.982, 10.131], [1.61, 0.454, 9.682], [4.317, 5.339, 3.691], [9.166, 0.653, 6.375], [9.05, 4.573, 3.565], [8.759, 1.04, 3.739], [1.304, 1.993, 1.71], [10.077, 4.745, 5.909], [6.626, 9.752, 4.174], [3.681, 7.599, 1.599], [7.731, 9.891, 1.64], [1.502, 7.622, 5.081], [3.623, 1.947, 0.308], [9.534, 5.763, 0.551], [1.086, 6.708, 2.45], [3.215, 0.559, 5.059], [4.311, 8.404, 4.019], [9.158, 8.151, 6.473], [1.863, 4.393, 4.224], [5.264, 3.589, 5.987], [1.926, 3.572, 6.871], [4.123, 6.531, 9.629], [8.499, 3.121, 1.189], [6.217, 4.723, 1.26], [5.518, 9.997, 9.489], [1.678, 5.556, 8.754], [3.91, 0.09, 2.219], [9.586, 9.635, 8.669], [9.547, 8.342, 3.414]], "Sc": [[5.281, 1.066, 0.831], [5.208, 5.518, 5.467], [7.424, 7.031, 6.929], [2.148, 6.527, 0.648], [5.848, 3.306, 7.941], [3.085, 8.911, 6.002], [2.37, 1.153, 3.29], [5.59, 6.555, 1.046]], "Si": [[8.815, 9.517, 7.242], [0.977, 9.293, 9.077], [5.988, 8.245, 3.999], [8.619, 4.477, 5.078], [0.877, 7.841, 3.583], [2.044, 1.83, 0.242], [2.211, 4.069, 8.41], [1.134, 3.732, 5.486], [7.406, 0.506, 2.983], [4.256, 5.908, 8.154], [5.731, 10.033, 7.909], [3.481, 8.784, 2.638], [8.415, 5.839, 9.554], [3.176, 4.334, 3.169], [9.206, 1.66, 5.138], [7.159, 3.637, 0.507]], "Y": [[8.858, 8.031, 1.429], [0.086, 4.124, 1.907], [5.109, 1.737, 4.905], [0.746, 6.78, 7.026]]}}, "structure_relaxed_by_dft": {"cubic_cell_side_angstrom": 10.177, "positions_angstrom": {"O": [[7.637, 4.394, 9.249], [1.933, 9.126, 3.135], [8.217, 2.944, 5.487], [2.492, 4.714, 1.724], [3.888, 4.24, 8.435], [6.185, 2.533, 9.865], [6.273, 1.563, 2.731], [4.657, 9.254, 7.064], [0.546, 2.26, 4.987], [5.823, 5.737, 7.689], [3.543, 6.4, 6.798], [1.709, 8.758, 7.672], [1.51, 3.041, 9.428], [7.503, 5.42, 5.686], [7.206, 9.274, 7.561], [5.859, 1.398, 7.226], [3.637, 2.75, 3.375], [6.454, 7.53, 2.656], [0.86, 8.113, 10.148], [8.957, 6.303, 8.134], [6.148, 7.429, 5.379], [7.391, 6.932, 0.013], [1.659, 0.428, 9.677], [4.286, 5.318, 3.72], [9.081, 0.653, 6.338], [9.044, 4.624, 3.557], [8.776, 1.088, 3.701], [1.306, 1.98, 1.683], [10.082, 4.738, 5.922], [6.671, 9.744, 4.166], [3.652, 7.591, 1.64], [7.842, 9.809, 1.655], [1.517, 7.57, 5.101], [3.619, 1.981, 0.305], [9.571, 5.682, 0.524], [0.985, 6.821, 2.401], [3.22, 0.597, 5.063], [4.326, 8.441, 4.044], [9.141, 8.151, 6.467], [1.854, 4.346, 4.223], [5.263, 3.602, 5.969], [1.969, 3.579, 6.865], [4.116, 6.558, 9.639], [8.409, 3.066, 1.202], [6.169, 4.707, 1.231], [5.518, 10.015, 9.485], [1.676, 5.546, 8.75], [3.9, 0.102, 2.217], [9.614, 9.682, 8.62], [9.55, 8.395, 3.542]], "Sc": [[5.251, 1.076, 0.811], [5.16, 5.533, 5.476], [7.42, 7.04, 6.924], [2.131, 6.543, 0.667], [5.862, 3.343, 7.913], [3.106, 8.95, 6.003], [2.394, 1.152, 3.272], [5.607, 6.555, 1.048]], "Si": [[8.8, 9.525, 7.234], [0.983, 9.299, 9.046], [6.0, 8.252, 4.017], [8.628, 4.497, 5.068], [0.874, 7.876, 3.635], [2.053, 1.823, 0.223], [2.227, 4.067, 8.413], [1.132, 3.72, 5.504], [7.456, 0.465, 2.945], [4.266, 5.915, 8.179], [5.751, 10.077, 7.912], [3.487, 8.791, 2.665], [8.422, 5.805, 9.564], [3.158, 4.323, 3.16], [9.17, 1.681, 5.125], [7.107, 3.616, 0.481]], "Y": [[8.96, 7.927, 1.521], [0.001, 4.017, 1.87], [5.147, 1.737, 4.856], [0.738, 6.789, 7.056]]}}, "run_times": ["a learned potential's quench at 7 K/ps in LAMMPS, 4 melts to a run, 4 runs (401 atoms): 3,347 to 4,188 s each on 4 vCPUs (AMD EPYC).", "a learned potential's quench of 6 small cells in LAMMPS (78 atoms): 193 s on 4 vCPUs (AMD EPYC).", "r²SCAN relaxation, 6 runs (78 atoms): 24 to 116 s each on 16 vCPUs (Intel Xeon).", "r²SCAN single point, 6 runs (78 atoms): 5 to 14 s each on 16 vCPUs (AMD EPYC, Intel Xeon).", "HSE06 single point, 6 runs (78 atoms): 18 to 36 s each on 16 vCPUs (Intel Xeon)."]}